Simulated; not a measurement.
{"series": "Adsorption of aniline on hydroxylated HfO₂", "what_changes": "its form and face", "about": "These values are gathered from the members' own records, and the series may have further members that aren't given here. A pair of members is compared in the methods that have both. The methods disagree on it if two put it in opposite orders, each by more than any stated margin, and it's otherwise too close to tell if one is within that margin. Signs are counted likewise. A percentage is null where the mean size is within the margin. Agreement between methods doesn't show that they're right.", "quantities": [{"quantity": "adsorption energy, in eV", "methods_and_checks": ["Plane-wave PAW DFT, with one adsorbate in a periodic slab's cell. A learned potential proposed the poses, r²SCAN+rVV10 relaxed the best, and the other functionals took its lowest structure, which they relaxed again on metals and left as it was elsewhere, so another form may be lower in them. Each value is for the lowest structure found in which the adsorbate stays whole, counted from the clean slab and the free adsorbate, and is negative for binding. A member that reacted in every start, or in effect in its lowest structure, is missing. Reactions weren't searched for and no barrier was calculated, so a member with no remark on a lower product may be only metastable too. Members can also differ in their cell, as each one's coverage shows, and unlike surfaces in their slab's thickness and in how fully they're ended."], "members": [{"member": "hydroxylated monoclinic HfO₂(-111), with 2.3 terminal OH and 2.3 bridging OH per nm²", "note": "0.8 per nm²; N bonded to the surface's Hf at 2.41 Å, hydrogen-bonded; its class is unchecked against measurements", "r²SCAN+rVV10": -1.69, "rev-vdW-DF2": -1.47, "RPBE-D3": -1.49, "HSE06-D3": -1.76, "ωB97M-V": -1.82}, {"member": "hydroxylated monoclinic HfO₂(001), with 7.6 bridging OH per nm²", "note": "0.9 per nm²; N bonded to the surface's Hf at 2.43 Å, hydrogen-bonded; its class is unchecked against measurements", "r²SCAN+rVV10": -1.29, "rev-vdW-DF2": -1.11, "RPBE-D3": -1.1, "HSE06-D3": -1.35, "ωB97M-V": -1.35}, {"member": "amorphous HfO₂ with 6.7 OH per nm²", "note": "0.8 per nm²; N bonded to the surface's Hf at 2.46 Å, hydrogen-bonded, reaching below the outermost atoms; its class is unchecked against measurements", "r²SCAN+rVV10": -1.37, "rev-vdW-DF2": -1.15, "RPBE-D3": -1.23, "HSE06-D3": -1.51, "ωB97M-V": -1.47}], "agreement": {"margin": 0.05, "all methods": {"on_each_member's_sign": {"agree": 3, "disagree": 0}, "on_each_pair's_order": {"agree": 2, "disagree": 0, "too_close_to_tell": 1}}, "rev-vdW-DF2 against r²SCAN+rVV10": {"on_each_member's_sign": {"agree": 3, "disagree": 0}, "on_each_pair's_order": {"agree": 2, "disagree": 0, "too_close_to_tell": 1}, "mean_difference": 0.207, "mean_absolute_difference_as_percent_of_the_mean_size": 14.3, "mean_absolute_difference_in_changes_between_members_as_percent_of_their_mean_size": 10.0}, "RPBE-D3 against r²SCAN+rVV10": {"on_each_member's_sign": {"agree": 3, "disagree": 0}, "on_each_pair's_order": {"agree": 3, "disagree": 0}, "mean_difference": 0.177, "mean_absolute_difference_as_percent_of_the_mean_size": 12.2, "mean_absolute_difference_in_changes_between_members_as_percent_of_their_mean_size": 15.0}, "HSE06-D3 against r²SCAN+rVV10": {"on_each_member's_sign": {"agree": 3, "disagree": 0}, "on_each_pair's_order": {"agree": 3, "disagree": 0}, "mean_difference": -0.09, "mean_absolute_difference_as_percent_of_the_mean_size": 6.2, "mean_absolute_difference_in_changes_between_members_as_percent_of_their_mean_size": 20.0}, "ωB97M-V against r²SCAN+rVV10": {"on_each_member's_sign": {"agree": 3, "disagree": 0}, "on_each_pair's_order": {"agree": 3, "disagree": 0}, "mean_difference": -0.0967, "mean_absolute_difference_as_percent_of_the_mean_size": 6.7, "mean_absolute_difference_in_changes_between_members_as_percent_of_their_mean_size": 17.5}}}]}